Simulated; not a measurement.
{"reaction": "Hf(CH3)2Cp2 + cyclo[OSiH2OSiH2] → Hf(OSiH2OSiH2CH3)(CH3)Cp2", "site": "cyclo[OSiH2OSiH2] stands for a siloxane ring of two Si. The surface is silica.", "what": "Exchange, which opens the ring. It breaks Hf–C and Si–O, and makes Hf–O and Si–C.", "abbreviations": {"Cp": "cyclopentadienyl, C5H5"}, "about": "In area-selective deposition, unwanted growth often starts at a few sites or flaws of the surface that should stay bare. This is one first reaction at such a site, of a precursor, a fragment of one, an inhibitor, a co-reactant or a by-product. The second reactant is a small molecule that stands for one site of a surface, and its other groups only cap the bonds that would go on into the solid. It's free in the gas, so it lacks the solid's stiffness, crowding and neighbouring sites, and a cap that bends round and binds can set a value or a trend. Each molecule is taken as a monomer, though some dimerise, as many of Al's do. The entropies and rates are those of two free molecules, so they don't give a chance of sticking to a surface. The reaction was listed by rule, so the same pair may react faster in another way, and its molecules may never have been made. A complex may be held by a cap, and needn't be the lowest. Formulas show which atoms were joined at the start, and no multiple bonds.", "method": {"program": "PySCF 2.15.1, in Gaussian basis sets with density fitting. Elements beyond Kr have scalar-relativistic core potentials, and lighter ones no relativity.", "search": "The learned potential OrbMol-v2 searched each molecule's shapes, conformers and spins. It sought the path from random guesses with the bonds half made, and by drawing the free molecules together, and followed each saddle down on both sides. Isomers of one complex are taken to interconvert freely.", "structures": "The lowest few forms of each molecule and the lowest path's saddles were relaxed in ωB97X-D3(BJ), in def2-TZVP with def2-SVP on C and H. So were that path's intermediates, and the reactants' complex and the deepest one where the potential binds them by over 34 kJ/mol, in one whole spin. That functional also gave the harmonic vibrations (by finite differences), the dipoles, the Mayer bond orders and the Hirshfeld charges, whose free atoms are spherical, spin-restricted Hartree–Fock ones.", "energies": "Single points on those structures in def2-TZVPD, with no counterpoise correction. ωB97M-V is the main method, and each molecule has the spin that is lowest in it. Open shells are unrestricted, and so is a singlet saddle, pair's complex or molecule with a partly filled d shell, where ωB97X-D3(BJ) finds that lower. Those states were tested for stability only in that functional, from which the others start. The d⁰ molecules of Cr, Ru and Os were tested too, unless a doubt says otherwise, but are taken as open shells only where all four functionals prefer that by 8 kJ/mol or more, since exact exchange favours it. Other singlet molecules are restricted and untested. r²SCAN has no exact exchange, and usually puts barriers too low. Spin–orbit coupling is left out, but for the levels of free O, OH and halogen atoms, which are from separate first-order PBE0 runs in our DFT code.", "thermal_terms": "Ideal gases at 1 bar, of rigid rotors with unscaled harmonic vibrations, each in one conformer. The entropy of modes under about 100 cm⁻¹ is damped by Grimme's formula. All the methods share these terms.", "rates": "Transition-state theory from the free reactants over each saddle, with Eckart's tunnelling. That is in series with their meeting, as hard spheres 5 Å across, and with the products' parting, by detailed balance with such a meeting (or for a single product, with its falling apart at kT/h). They're forward rates, in the limit of high pressure, with any complex in a steady state. An error of 10 kJ/mol changes one eightfold at 300 °C. The shared entropies' error can be tenfold too, and isn't in the spread."}, "known_errors": ["Against measurements on small molecules, ωB97M-V missed three of our five marks. Its reaction enthalpies are off by 7 kJ/mol on average (8%) in 27 cases with no transition metal, which passed, and by 20 (24%) in 14 with one, which missed. Its 16 rates of abstraction are off threefold on average, which passed. Its 12 other rates are off twentyfold, and their changes between like cases by 106%, which missed. The worst are its only two of transition metals: Ti(NMe2)4 with NH3 is ten million times too slow, for no known reason, and Fe(CO)4 with H2, which changes spin, 20,000 times too fast. Its 20 activation energies are off by 7 kJ/mol (42%), which missed. In that order CCSD(T), which lacks that Ti case, is off by 6%, 16%, elevenfold, eightfold and 21%. Four more cases have no calculated rate. Nearly all the rates are of silanes and germanes, and none is of Mo, W, Ru, Rh or Ir, nor of an exchange between centres, a silylation, an addition to an oxo or a transfer of O.", "In 47 random cases with a rate, most of them small, a separate search from other random starts gave one over ten times higher in 1 (2%), by 300,000 times, and over ten times lower in 2.", "DFT refines only the potential's lowest saddle for a stage, unless that fails. ", "No site's model was checked against a measurement on a surface. So a small difference between two sites may be chance."], "molecules": {"Hf(CH3)2Cp2": {"spin": "singlet", "reacting_bonds": ["Hf–C 2.25 Å, order 1.07"], "charges_e": ["Hf +0.53"], "dipole_D": 1.9, "symmetry_number": 2}, "cyclo[OSiH2OSiH2]": {"spin": "singlet", "reacting_bonds": ["Si–O 1.68 Å, order 1.06"], "charges_e": ["Si +0.50"], "dipole_D": 0.0, "symmetry_number": 4}, "Hf(OSiH2OSiH2CH3)(CH3)Cp2": {"spin": "singlet", "reacting_bonds": ["Hf–O 1.99 Å, order 0.90", "Si–C 1.86 Å, order 1.12"], "charges_e": ["Hf +0.59", "Si +0.41"], "dipole_D": 2.53, "symmetry_number": 1}}, "the_parted_bond_in_the_product": "Hf–C 4.89 Å, order 0.00", "reaction_enthalpy_at_298_K_kJ_mol": {"ωB97M-V": -216.9, "PW6B95-D3(BJ)": -217.0, "PBE0-D3(BJ)": -218.5, "r²SCAN-D4": -219.4, "range": "2.5 kJ/mol, 1% of their mean size", "signs": "agree"}, "of_which_zero_point_kJ_mol": 7.7, "reaction_entropy_at_298_K_J_mol_K": -157.5, "ωB97M-V_reaction_free_energy_at_1_bar_kJ_mol": {"100 °C": -156.7, "200 °C": -138.9, "300 °C": -121.0, "400 °C": -102.9}, "paths": [{"whole_spin": "singlet", "tries": 244, "path": "The lowest found. A lower one may exist.", "stages": [{"imaginary_mode_cm-1": "136i", "enthalpy_over_the_free_reactants_at_298_K_kJ_mol": {"ωB97M-V": 1.4, "PW6B95-D3(BJ)": -8.5, "PBE0-D3(BJ)": 4.4, "r²SCAN-D4": 8.8, "range": "17.3 kJ/mol, of values near zero", "signs": "differ"}, "of_which_zero_point_kJ_mol": 12.6, "entropy_at_298_K_J_mol_K": -203.4, "parting": ["Hf–C 2.45 Å, order 0.74", "Si–O 1.70 Å, order 0.87"], "forming": ["Hf–O 2.26 Å, order 0.27", "Si–C 2.57 Å, order 0.27"], "charge_on_the_first_reactants_atoms_e": -0.01, "structure_Å": "Hf 0.00 0.00 0.00; C 1.03 -2.11 0.69; H 1.02 -2.31 1.77; H 2.03 -1.71 0.46; H 1.07 -3.10 0.19; C -2.09 1.00 -0.28; H -2.05 2.09 -0.42; H -2.63 0.60 -1.16; H -2.74 0.83 0.60; C -0.18 0.84 -2.39; H -0.97 1.55 -2.64; C -0.27 -0.57 -2.46; H -1.14 -1.14 -2.77; C 0.98 -1.11 -2.06; H 1.23 -2.17 -2.01; C 1.82 -0.03 -1.70; H 2.85 -0.12 -1.34; C 1.11 1.18 -1.92; H 1.49 2.18 -1.76; C 0.23 0.42 2.49; H -0.19 -0.32 3.17; C 1.56 0.42 1.98; H 2.33 -0.32 2.21; C 1.70 1.52 1.12; H 2.60 1.79 0.57; C 0.46 2.21 1.09; H 0.23 3.11 0.51; C -0.43 1.55 1.96; H -1.46 1.84 2.17; O -2.95 -3.45 0.11; Si -3.31 -1.84 0.06; H -4.12 -1.35 1.19; H -3.85 -1.41 -1.24; O -1.65 -1.52 0.27; Si -1.27 -3.18 0.24; H -0.84 -3.82 1.48; H -0.68 -3.68 -1.02"}]}], "rates": {"°C": [100, 200, 300, 400], "log10_rate_constant_cm3_per_molecule_and_s": {"ωB97M-V": [-17.3, -17.1, -17.0, -16.9], "PW6B95-D3(BJ)": [-15.9, -16.0, -16.1, -16.1], "PBE0-D3(BJ)": [-17.7, -17.4, -17.3, -17.1], "r²SCAN-D4": [-18.3, -17.9, -17.7, -17.4], "range": [2.4, 1.9, 1.6, 1.3]}, "ωB97M-V_log10_chance_per_collision": [-7.7, -7.6, -7.5, -7.4], "ωB97M-V_limited_at_300_°C_by": "a saddle", "ωB97M-V_tunnelling_factor_at_the_highest_saddle": [1.0, 1.0, 1.0, 1.0]}, "doubts": ["Some of these results are doubtful; see the notes after them."], "notes_on_the_results": {"doubts": ["Its highest saddle lies below the free reactants in electronic energy, where transition-state theory overstates the rate. No barrier was sought on the way into the complex before it."]}, "run_times": ["search over shapes, conformers and spins, with the learned potential OrbMol-v2, 2 runs (29 to 37 atoms): 193 to 582 s each on 16 vCPUs (AMD EPYC).", "ωB97X-D3(BJ) relaxations and vibrations, and single points in four functionals, in PySCF, 2 runs (8 to 29 atoms): 87 to 4,411 s each on 8 vCPUs (AMD EPYC).", "search over shapes, conformers and spins, with the learned potential OrbMol-v2 (8 atoms): 16 s on 4 vCPUs (AMD EPYC).", "ωB97X-D3(BJ) relaxations and vibrations, and single points in four functionals, in PySCF (37 atoms): 6,150 s on 32 vCPUs (AMD EPYC).", "search for a reaction's path, with the learned potential OrbMol-v2, 2 runs (37 atoms): 2,993 to 3,897 s each on 16 vCPUs (AMD EPYC).", "ωB97X-D3(BJ) saddle search and vibrations, and single points in four functionals, in PySCF (37 atoms): 5,167 s on 32 vCPUs (AMD EPYC)."]}